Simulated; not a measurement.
{"formula": "Hf2Rh5Au", "space_group": "Pbam", "property": "orbital make-up of the electronic states", "method": {"name": "r²SCAN, with Löwdin's projections of the states", "program": "our DFT code", "known_error": "In our tests on 61 crystals, our DFT code and VASP agreed within 0.05 eV on a centre and 1 point on a share nine times in ten, but another choice of orbitals often changes a share by 10 to 60% of itself, and typically moves a centre by 0.1 eV, or by 0.3 for an early metal's d and 0.7 for a metal's p."}, "notes": ["Our DFT code projects the states on free atoms' orbitals, made orthogonal by Löwdin's method, and our own script averages over energy, so counts and shares are approximate.", "A shell's centre is the mean energy of the middle 80% of its filled states, over all its element's atoms, and its marks are the means around their 10% and 90% points. Its count includes its share of the bonds, so a formally empty shell has one too.", "Energies are from the Fermi level, and states are counted down to −12 eV, or −17 for Hf 5d. A shell may have gaps between its marks, so its centre is a mean and needn't be a level. Weight in a distant band can pull a mark far out, and the centre too.", "Densities of states are of both spins, and are converged to about 5%, except beside narrow peaks and in dips. Those at the Fermi level are averaged over about 0.1 eV, so beside a steep edge they take in its tail.", "The rest of the states lies in shells that aren't named, such as most elements' outer s, or in no orbital, as between the atoms. Most metals' empty p shells aren't projected on, so their neighbours' counts and shares take in part of that weight.", "These states are calculated without spin–orbit coupling, which would split Au 5d and Hf 5d."], "structure": {"cell": {"a": 5.56, "b": 11.125, "c": 3.982}, "sites": [["Hf", "4g", 0.2315, 0.1304, 0], ["Rh", "2b", 0, 0, 0.5], ["Rh", "4g", 0.2422, 0.3742, 0], ["Rh", "4h", 0.012, 0.7525, 0.5], ["Au", "2d", 0, 0.5, 0.5]], "relaxed_in": "r²SCAN", "starting_structure": "a guess, made by putting other elements into another crystal's structure, and relaxing or resizing it with learned potentials"}, "values": {"filled_shells": {"Hf 5d": {"electrons_per_atom": 2.9, "centre_eV": -2.98, "lower_mark_eV": -5.6, "upper_mark_eV": -0.6}, "Rh 4d": {"electrons_per_atom": 8.3, "centre_eV": -2.57, "lower_mark_eV": -4.7, "upper_mark_eV": -0.8}, "Au 5d": {"electrons_per_atom": 9.5, "centre_eV": -5.31, "lower_mark_eV": -6.1, "upper_mark_eV": -2.6}}, "states_at_the_fermi_level_per_eV_per_atom": 0.69, "mean_states_per_eV_per_atom_in_ranges_from_the_fermi_level": {"−1.5 to 0 eV": 1.13, "−0.3 to 0 eV": 0.69, "0 to 0.3 eV": 0.75, "0 to 1.5 eV": 0.33}, "shares_at_the_fermi_level_percent": {"Rh 4d": 72, "Hf 5d": 11, "Au 5d": 4, "the rest": 14}, "states_at_the_fermi_level_per_eV_per_atom_of_its_element": {"Hf 5d": 0.3, "Rh 4d": 0.8, "Au 5d": 0.2}}, "ground_state": {"method": "r²SCAN", "program": "our DFT code", "energy_above_hull_meV_per_atom": 0, "magnetic_order": "none"}, "notes_on_the_results": {"notes": ["Within 1.5 eV of the Fermi level the density of states, per eV and atom and averaged over about 0.1 eV, is highest (1.91) at −1.45 eV. Within 1.5 eV of the Fermi level it is lowest (0.037) at +1.15 eV."]}, "run_times": {"this_property": ["Our DFT code, r²SCAN single point with density of states (16 atoms, 252 k-points, 1,224-point k-mesh for the density of states): 1.8 min on 16 vCPUs (Intel Xeon)."]}}